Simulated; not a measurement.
{"material": "amorphous Sb₂₃As₉Se₆₈", "family": "chalcogenide glasses", "design": {"Ge": 0, "As": 9, "Sb": 23, "Si": 0, "Ga": 0, "chalcogens": {"Se": 100}}, "nominal_atomic_percent": {"Sb": 23, "As": 9, "Se": 68.0}, "method": "One small cell of this glass. Two learned potentials were used, both NEPs fitted to r²SCAN-D3. The second is the first, fitted further with 1,739 structures of Sb with S, Se or Te. The second quenched this cell from the melt, at the density of its own larger glasses. The first's quench, which is also among the runs, only gave the glass's own record its density. r²SCAN-D3 in the DFT code relaxed the atoms without spin, with the volume held, and HSE06 was run on the result. A gap lies between a cell's highest filled and lowest empty levels at Γ. The gap without tail states leaves about four orbitals per hundred atoms out of each band. The formation energy is from the elements' crystals, with no correction. The quench is many orders of magnitude faster than any real melt's, and the glass has no hydrogen or pores, so a deposited film may be denser or lighter. This composition may crystallise or unmix when it is really melted. The potentials' structures are approximate, which can leave the gaps a little too narrow, and the second's haven't been compared with measurements. No glass with Sb and without Ge was compared with measurements.", "check_against_measurements": "None of these values has been checked against measurements.", "atoms_in_the_cell": {"As": 8, "Sb": 18, "Se": 55}, "shows_crystalline_order": false, "formation_energy_ev_per_atom": -0.094, "r2scan_gap_ev": null, "r2scan_gap_without_tail_states_ev": 1.546, "hse06_gap_ev": null, "hse06_gap_without_tail_states_ev": 2.004, "relaxation": {"converged": true, "largest_force_left_ev_per_angstrom": 0.057}, "structure_from_the_learned_potential": {"cubic_cell_side_angstrom": 13.469, "positions_angstrom": {"As": [[6.639, 9.812, 7.055], [1.227, 12.695, 9.543], [11.197, 3.253, 9.066], [2.093, 10.975, 1.714], [6.431, 1.225, 10.667], [8.643, 13.124, 5.456], [5.199, 13.325, 4.037], [6.618, 11.343, 10.405]], "Sb": [[11.118, 7.455, 1.124], [7.675, 3.489, 8.802], [7.614, 7.578, 10.359], [9.107, 3.737, 2.063], [1.159, 13.047, 5.993], [10.214, 0.37, 11.305], [3.82, 0.88, 0.026], [9.674, 10.398, 12.507], [0.068, 1.315, 0.221], [10.765, 12.901, 2.025], [3.946, 8.735, 12.424], [6.428, 3.296, 4.79], [2.284, 9.457, 8.287], [7.368, 6.847, 1.429], [11.191, 4.671, 4.969], [2.504, 3.014, 3.467], [4.885, 10.11, 3.968], [10.131, 8.59, 5.123]], "Se": [[6.477, 13.165, 8.803], [4.886, 3.728, 2.753], [9.474, 3.804, 10.647], [9.14, 5.336, 13.469], [12.564, 1.184, 6.293], [3.123, 4.501, 6.381], [13.386, 3.355, 5.891], [4.817, 7.352, 2.551], [9.627, 2.115, 7.62], [2.274, 9.761, 3.851], [7.609, 12.139, 1.892], [2.169, 2.917, 0.747], [6.219, 5.318, 10.97], [0.873, 9.31, 0.394], [10.581, 6.31, 7.964], [3.053, 0.024, 3.101], [11.786, 11.925, 12.152], [4.724, 11.114, 6.47], [3.026, 11.142, 10.103], [11.497, 10.832, 4.703], [12.501, 9.65, 1.835], [2.373, 6.459, 5.267], [2.376, 0.666, 8.0], [4.916, 1.402, 5.811], [8.275, 5.684, 3.702], [6.915, 12.909, 12.286], [5.638, 8.583, 8.909], [4.285, 10.644, 0.744], [6.192, 8.221, 5.321], [12.329, 1.472, 10.291], [4.116, 1.671, 10.969], [7.928, 11.242, 4.07], [10.46, 11.905, 6.554], [8.897, 10.62, 9.975], [0.448, 6.22, 8.524], [1.476, 5.542, 3.336], [0.22, 11.215, 7.782], [2.566, 5.08, 11.398], [11.653, 3.966, 2.502], [0.743, 8.052, 9.93], [10.945, 8.202, 12.076], [10.164, 1.385, 0.268], [1.101, 4.317, 9.746], [6.639, 8.727, 12.55], [12.15, 7.046, 4.48], [9.929, 1.022, 3.962], [6.628, 0.802, 2.294], [10.72, 8.652, 7.692], [3.691, 6.692, 0.602], [8.294, 5.803, 7.503], [9.033, 8.801, 1.969], [13.257, 0.208, 2.519], [5.407, 5.018, 6.511], [4.198, 6.039, 9.981], [1.714, 12.955, 12.846]]}}, "structure_relaxed_by_dft": {"cubic_cell_side_angstrom": 13.469, "positions_angstrom": {"As": [[6.293, 10.006, 6.9], [1.093, 12.978, 10.124], [10.933, 2.711, 8.658], [1.827, 10.69, 1.558], [6.457, 1.313, 11.012], [8.749, 12.871, 5.558], [5.275, 13.282, 4.142], [6.162, 11.459, 10.661]], "Sb": [[11.073, 7.147, 0.651], [7.352, 3.826, 9.002], [7.721, 8.209, 10.114], [9.478, 3.549, 1.914], [1.73, 0.353, 6.731], [10.229, 0.114, 10.747], [3.588, 0.721, 0.223], [10.243, 10.413, 12.445], [13.046, 1.758, 0.451], [10.869, 12.78, 2.318], [4.1, 8.672, 12.35], [6.735, 3.199, 4.82], [2.273, 9.856, 8.257], [7.367, 6.584, 1.269], [11.444, 4.58, 5.06], [2.821, 2.969, 3.554], [4.445, 10.15, 3.92], [10.128, 8.35, 5.161]], "Se": [[5.936, 13.327, 9.137], [5.275, 3.505, 2.694], [9.482, 3.627, 10.423], [9.706, 5.024, 13.265], [12.797, 1.414, 6.447], [3.387, 4.418, 6.478], [0.185, 3.636, 6.164], [5.183, 7.452, 2.427], [9.516, 0.837, 8.184], [2.065, 9.222, 3.529], [7.758, 12.164, 1.972], [2.288, 2.919, 0.965], [6.357, 5.34, 10.963], [0.667, 9.232, 13.464], [10.617, 6.163, 8.127], [3.073, 13.218, 3.294], [11.81, 11.5, 10.716], [4.324, 11.329, 6.415], [2.72, 11.172, 10.463], [11.625, 10.455, 4.822], [12.124, 10.044, 0.947], [2.152, 6.121, 5.478], [2.435, 1.232, 9.086], [5.051, 1.474, 5.878], [8.398, 5.423, 3.481], [6.693, 12.918, 12.54], [5.45, 8.784, 8.834], [4.048, 10.688, 0.598], [5.719, 8.308, 5.311], [12.276, 1.71, 10.404], [4.472, 2.345, 11.828], [7.996, 11.101, 4.045], [10.632, 11.687, 6.565], [8.393, 10.779, 9.918], [0.182, 6.661, 8.361], [1.965, 5.46, 3.204], [0.487, 11.635, 7.448], [2.296, 5.239, 11.202], [11.972, 3.989, 2.534], [0.677, 8.378, 9.835], [10.634, 7.993, 11.63], [10.482, 0.839, 0.219], [1.078, 4.587, 9.397], [6.698, 8.848, 12.521], [12.27, 6.992, 4.645], [9.937, 0.936, 4.165], [6.532, 0.914, 2.305], [10.457, 8.485, 7.835], [3.837, 6.754, 0.631], [8.313, 5.686, 7.441], [9.121, 8.48, 1.761], [13.309, 0.332, 2.548], [5.662, 5.079, 6.298], [4.305, 6.167, 10.154], [1.218, 13.285, 12.658]]}}, "notes_on_the_results": {"why_null": "Values of r2scan_gap_ev and hse06_gap_ev that aren't known to be sound are left out."}, "run_times": ["the first learned potential's quench at 0.5 K/ps in LAMMPS, 4 melts to a run, 4 runs (400 atoms): 4,205 to 4,381 s each on 4 vCPUs (Intel Xeon).", "the second learned potential's quench at 0.5 K/ps in LAMMPS, 16 melts to a run: 7,398 s on 16 vCPUs (AMD EPYC).", "the second learned potential's quench of small cells in LAMMPS, 6 cells to a run: 102 s on 8 vCPUs (Intel Xeon).", "r²SCAN-D3 relaxation of the atoms in the DFT code, 6 cells to a run: 326 s on 16 vCPUs (AMD EPYC).", "HSE06 single point, 6 cells to a run: 255 s on 16 vCPUs (Intel Xeon).", "r²SCAN-D3 single point, 6 cells to a run: 75 s on 16 vCPUs (Intel Xeon)."]}